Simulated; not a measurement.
{"formula": "Y3Ni4Sn4", "space_group": "Immm", "property": "Bader charges", "method": {"name": "r²SCAN, with Bader's analysis of the density", "program": "our DFT code", "known_error": "In our tests on over 100 crystals, our DFT code's and VASP's mean charges of an element differed by 0.01 e in the median, and by about 0.3 e at most, in perchlorates, where our DFT code's match a calculation with all the electrons."}, "notes": ["Sites are numbered by element in the order of the structure's list, and are given only where an element's atoms differ by 0.05 e or more.", "A Bader charge is not an oxidation state: in a salt it's usually smaller, and in an alloy it also counts how the atoms share the space.", "Our own script averages the atoms' charges, and gives any maximum of the density on a bond between two like atoms of a non-metal or metalloid to those atoms.", "Electrons between the atoms, as in an electride, count as an atom's unless the density has a maximum there.", "The values leave out spin–orbit coupling."], "values": {"mean_charges_e": {"Y": 1.71, "Ni": -0.68, "Sn": -0.6}, "charges_of_unlike_sites_e": {"Ni1": -0.56, "Ni2": -0.8, "Sn1": -0.82, "Sn2": -0.38}, "mean_basin_volumes_Å3": {"Y": 16.6, "Ni": 18.1, "Sn": 26.1}}, "structure": {"cell": {"a": 4.066, "b": 4.427, "c": 25.169}, "sites": [["Y", "2a", 0, 0, 0], ["Y", "4j", 0.5, 0, 0.3458], ["Ni", "4i", 0, 0, 0.2538], ["Ni", "4j", 0.5, 0, 0.0974], ["Sn", "4i", 0, 0, 0.4438], ["Sn", "4j", 0.5, 0, 0.1961]], "relaxed_in": "r²SCAN", "starting_structure": "a guess, made by putting other elements into a known structure and scaling its cell"}, "ground_state": {"method": "r²SCAN", "program": "our DFT code", "energy_above_hull_meV_per_atom": 93, "magnetic_order": "none"}, "run_times": {"this_property": ["Our DFT code, r²SCAN single point with Bader charges (11 atoms, 392 k-points): 80 s on 4 vCPUs (Intel Xeon)."]}}